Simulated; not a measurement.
{"property": "how strain changes a point defect's energies", "host": "wurtzite ZnO", "formula": "ZnO", "defect": "Nb on a site of Zn", "symbol": "Nb_Zn", "method": "Plane-wave PAW DFT, in a supercell of 140 sites with one k-point away from Γ, Gaussian smearing of 0.01 eV and no symmetry, at 0 K and without vibrations, dispersion or spin–orbit coupling. Each charge starts from its own lowest site, structure and spin, which a search of many sites, rebonded shapes and random moves had found in r²SCAN and HSE06, without strain. HSE06 relaxed the atoms to 0.005 eV/Å without strain, and to 0.01 at each strain of the series. DD-r²SCAN and r²SCAN each moved the atoms again, without strain. Each method has its own lattice and elastic constants, and its cutoff's middle is 510 eV in HSE06, 570 eV in DD-r²SCAN and 570 eV in r²SCAN. DD-r²SCAN is a dielectric-dependent global hybrid on r²SCAN, whose 23.1% of exact exchange is the inverse of r²SCAN's optical permittivity. Each relaxed cell was searched for lower electronic states. A strained one starts from the unstrained structure and magnetic order, so another form may come lower under strain. Dipoles come from the stress less the perfect supercell's, averaged over the defect's own symmetry. Charged formation energies have Kumagai and Oba's correction, with r²SCAN's static permittivity and its slope in the strain. Their dipoles take the band edge's own slope, in place of the program's estimated offset.", "known_error": "Against measurements, and as a share of their mean size, HSE06 missed the volumes of 12 dopants in Si, Ge, GaAs and diamond by 20% on average, the pressure shifts of 16 levels in Si, Ge, GaAs and InP by 19%, and the traceless dipoles of 6 defects in Si and diamond by 26%, with every clear sign right. Most of those levels' shifts are largely the band's own. No other host was checked, and so no oxide or nitride.", "definitions": "Strain and stress are positive in tension. The conventional cell's a lies along x and its b in the plane of x and y, and tensors are listed as xx, yy, zz, yz, xz and xy. The elastic dipole is minus the formation energy's slope in the strain, with the atoms' chemical potentials fixed. The relaxation volume is that energy's slope in the pressure, where 1 Å³ is 6.24 meV/GPa. It's the crystal's change of volume at a fixed number of sites. An atom's listed neighbours are only its nearest, and may leave out bonds that are over about a tenth longer. A charged defect's values depend on where its electrons go, and have the Fermi level tied to the valence band's top unless they name the conduction band. Where a strain splits either edge, dipoles and slopes take its mean, while the series takes the highest valence state and the lowest conduction one. Under biaxial strain the crystal is a film on the named plane with a free face, and under uniaxial stress a bar along the named direction with free sides, both by linear elasticity. The values hold only for the printed form and its copies under the host's symmetry. Any form on an unlike site or along an unlike bond (basal instead of along c, or the reverse) wasn't strained, though it can lie close in energy and have slopes of the other sign.", "notes": [], "host_crystal": {"space_group": "P6_3mc", "a_b_c_Å": {"HSE06": [3.249, 3.249, 5.221], "DD-r²SCAN": [3.226, 3.226, 5.176], "r²SCAN": [3.236, 3.236, 5.211]}, "volume_per_atom_Å3": {"HSE06": 11.94, "DD-r²SCAN": 11.66, "r²SCAN": 11.81}, "bulk_modulus_GPa": {"HSE06": 145, "DD-r²SCAN": 158, "r²SCAN": 150}, "elastic_constants_in_HSE06_GPa": {"C11": 213, "C12": 121, "C13": 105, "C33": 219, "C44": 43, "C66": 46}, "band_gap_eV": {"HSE06": 2.52, "DD-r²SCAN": 3.41, "r²SCAN": 1.26}, "gap_under_pressure_meV_per_GPa": {"HSE06": 16.1, "DD-r²SCAN": 15.4, "r²SCAN": 10.3}, "dipole_to_add_per_unit_charge_for_the_conduction_band_in_HSE06_eV": [1.6, 1.6, 3.6, 0.0, 0.0, 0.0]}, "states": [{"charge": 3, "net_spin_μB": 0, "structure_in_HSE06": {"point_group_within_0.1_Å": "3m", "in_words": "One Nb has 4 O at 1.87 to 1.92 Å and 1 O at 2.24 Å, and lies 0.23 Å from a site of Zn, which in the perfect crystal has 4 neighbours at a mean 1.98 Å. The host's other largest moves are O by 0.76 Å, Zn by 0.46 Å and O by 0.30 Å.", "nearest_atoms_Å": ["Nb 0.00 0.00 0.00", "O -1.60 0.93 -0.27", "O 0.00 -1.85 -0.27", "O 1.60 0.93 -0.27", "O 0.00 0.00 1.92", "O 0.00 0.00 -2.24", "Zn 0.00 0.00 -5.45"]}, "Bader_charges_and_volumes_in_HSE06": "Nb +2.84 e and 10.1 Å³; the perfect host's O -1.31 e and 13.4 Å³; the perfect host's Zn +1.31 e and 10.4 Å³", "elastic_dipole_eV": {"HSE06": [19.7, 19.7, 12.9, 0.0, 0.0, 0.0], "DD-r²SCAN": [20.7, 20.7, 13.1, 0.0, 0.0, 0.0], "r²SCAN": [20.8, 20.8, 14.0, 0.0, 0.0, 0.0]}, "relaxation_volume_Å3": {"HSE06": 19.1, "DD-r²SCAN": 18.3, "r²SCAN": 19.7}, "relaxation_volume_with_the_Fermi_level_at_the_conduction_band_Å3": {"HSE06": 26.9, "DD-r²SCAN": 25.7, "r²SCAN": 24.6}, "slopes_of_the_formation_energy": {"meV_per_%_of_biaxial_strain": {"(0 0 1)": {"HSE06": -271, "DD-r²SCAN": -280, "r²SCAN": -273}}, "meV_per_%_of_strain_under_uniaxial_stress": {"[1 0 0]": {"HSE06": -76, "DD-r²SCAN": -77, "r²SCAN": -72}}}}], "agreement_of_the_methods": "Each of the defect's volumes and slopes has 3 methods. Of the 4 that aren't close to zero, they agree on every sign, and their range is a median 7% of the largest size.", "series_in_HSE06": {"hydrostatic_pressure": {"volume_change_%": [-1.5, 0.0, 1.5], "pressure_GPa": [2.25, 0.0, -2.1], "band_gap_eV": [2.559, 2.524, 2.489], "charge_+3": {"change_in_formation_energy_meV": [255, 0, -255], "the_same_at_the_conduction_band_meV": [360, 0, -360], "mean_distance_from_Nb_to_its_4_nearest_O_Å": [1.882, 1.884, 1.886]}}, "biaxial_strain_on_(0 0 1)": {"strain_%": [-2.0, -1.0, 0.0, 1.0, 2.0], "stress_GPa": [-4.88, -2.39, 0.0, 2.27, 4.43], "volume_change_per_unit_strain": 1.04, "band_gap_eV": [2.508, 2.519, 2.524, 2.523, 2.516], "rise_of_the_valence_top_beyond_its_mean_slope_meV": [2, 1, 0, 1, 3], "charge_+3": {"change_in_formation_energy_meV": [521, 265, 0, -273, -556], "the_same_at_the_conduction_band_meV": [473, 250, 0, -276, -580], "mean_distance_from_Nb_to_its_4_nearest_O_Å": [1.879, 1.882, 1.884, 1.887, 1.89]}}, "uniaxial_stress_along_[1 0 0]": {"strain_%": [-1.0, 0.0, 1.0], "stress_GPa": [-1.33, 0.0, 1.3], "volume_change_per_unit_strain": 0.29, "band_gap_eV": [2.506, 2.524, 2.507], "rise_of_the_valence_top_beyond_its_mean_slope_meV": [17, 0, 16], "charge_+3": {"change_in_formation_energy_meV": [126, 0, -29], "the_same_at_the_conduction_band_meV": [71, 0, -80], "mean_distance_from_Nb_to_its_4_nearest_O_Å": [1.884, 1.884, 1.885]}}}, "run_times": ["HSE06 relaxation and search for lower states of the perfect supercell, in the DFT code (140 atoms): 24 s on one H200.", "HSE06 relaxation and search for lower states, in the DFT code (140 atoms): 27 s on one H100.", "HSE06 relaxations and searches for lower states under strain of the perfect supercell, in the DFT code (140 atoms): 40 s on one H100.", "HSE06 relaxations and searches for lower states under strain of the perfect supercell, in the DFT code, 2 runs (140 atoms): 40 to 72 s each on one H200.", "HSE06 relaxations and searches for lower states under strain, in the DFT code (140 atoms): 158 s on one H100.", "DD-r²SCAN relaxation and search for lower states of the perfect supercell, in the DFT code (140 atoms): 31 s on one H200.", "DD-r²SCAN relaxation and search for lower states, in the DFT code (140 atoms): 39 s on one H100.", "r²SCAN relaxation and search for lower states of the perfect supercell, in the DFT code (140 atoms): 112 s on 8 vCPUs (AMD EPYC).", "r²SCAN relaxation and search for lower states, in the DFT code (140 atoms): 233 s on 8 vCPUs (AMD EPYC 9755)."]}